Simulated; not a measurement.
{"formula": "CaIr2AlSi", "space_group": "P4/nmm", "property": "Bader charges", "method": {"name": "r²SCAN, with Bader's analysis of the density", "program": "our DFT code", "known_error": "In our tests on over 100 crystals, our DFT code's and VASP's mean charges of an element differed by 0.01 e in the median, and by about 0.3 e at most, in perchlorates, where our DFT code's match a calculation with all the electrons."}, "notes": ["Sites are numbered by element in the order of the structure's list, and are given only where an element's atoms differ by 0.05 e or more.", "A Bader charge is not an oxidation state: in a salt it's usually smaller, and in an alloy it also counts how the atoms share the space.", "Our own script averages the atoms' charges, and gives any maximum of the density on a bond between two like atoms of a non-metal or metalloid to those atoms.", "Electrons between the atoms, as in an electride, count as an atom's unless the density has a maximum there.", "The values leave out spin–orbit coupling."], "values": {"mean_charges_e": {"Ca": 1.43, "Ir": -2.28, "Al": 1.93, "Si": 1.21}, "charges_of_unlike_sites_e": {"Ir1": -1.55, "Ir2": -3.02}, "mean_basin_volumes_Å3": {"Ca": 12.5, "Ir": 28.0, "Al": 6.7, "Si": 10.7}}, "structure": {"origin_choice": 2, "cell": {"a": 4.099, "c": 10.237}, "sites": [["Ca", "2c", 0.25, 0.25, 0.2449], ["Ir", "2a", 0.75, 0.25, 0], ["Ir", "2c", 0.25, 0.25, 0.644], ["Al", "2b", 0.75, 0.25, 0.5], ["Si", "2c", 0.25, 0.25, 0.8784]], "relaxed_in": "r²SCAN", "starting_structure": "a guess, made by putting other elements into another crystal's structure, and relaxing or resizing it with learned potentials"}, "ground_state": {"method": "r²SCAN", "program": "our DFT code", "energy_above_hull_meV_per_atom": 0, "magnetic_order": "none"}, "run_times": {"this_property": ["Our DFT code, r²SCAN single point with Bader charges (10 atoms, 576 k-points): 46 s on 4 vCPUs (AMD EPYC)."]}}